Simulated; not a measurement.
{"material": "amorphous Si₇₁La₂₁Ti₈ oxide", "family": "silicate, aluminate and oxynitride glasses", "design": {"Al": 0, "Mg": 0, "Sr": 0, "La": 21, "Y": 0, "Sc": 0, "Ta": 0, "Ti": 8, "nitrogen": 0}, "nominal_atomic_percent": {"Si": 24.52, "La": 7.25, "Ti": 2.76, "O": 65.46}, "method": "One small cell of this glass, which a learned potential quenched from the melt. r²SCAN in the DFT code relaxed the atoms without spin, in a cell whose volume the potential had set, and HSE06 was run on the result. A gap lies between a cell's highest filled and lowest empty levels at Γ, so tail and defect states count. The formation energy is from the elements' crystals and O₂ and N₂ molecules, with no correction. The quench is many orders of magnitude faster than any real melt's, and the glass has no hydrogen or pores, so a deposited film may be denser or lighter. This composition may crystallise or unmix when it is really melted.", "check_against_measurements": "None of these values has been checked against measurements.", "atoms_in_the_cell": {"La": 6, "O": 53, "Si": 20, "Ti": 2}, "shows_crystalline_order": false, "formation_energy_ev_per_atom": -3.1, "r2scan_gap_ev": 3.843, "hse06_gap_ev": 5.202, "relaxation": {"converged": true, "steps": 10, "energy_change_ev": -0.162, "largest_force_left_ev_per_angstrom": 0.064}, "structure_from_the_learned_potential": {"cubic_cell_side_angstrom": 10.711, "positions_angstrom": {"La": [[3.644, 2.485, 6.766], [6.875, 1.316, 0.019], [9.295, 5.26, 9.71], [0.203, 9.791, 4.699], [6.814, 8.178, 10.595], [3.01, 1.064, 2.579]], "O": [[7.355, 0.998, 2.966], [1.962, 5.198, 6.911], [6.616, 6.006, 9.678], [6.913, 4.626, 7.632], [1.601, 9.778, 2.692], [4.342, 5.243, 8.096], [5.155, 1.04, 7.322], [7.563, 10.691, 7.068], [4.417, 2.212, 0.883], [4.517, 4.985, 3.294], [4.69, 8.169, 4.37], [5.512, 3.44, 9.501], [9.251, 9.906, 3.306], [1.761, 8.36, 0.332], [2.205, 5.192, 1.623], [10.332, 5.13, 1.449], [8.921, 7.622, 5.753], [8.057, 5.14, 5.314], [3.608, 7.209, 6.477], [6.754, 9.099, 3.267], [4.464, 10.073, 2.412], [0.225, 3.446, 5.882], [2.851, 7.466, 2.538], [8.544, 0.799, 9.365], [10.672, 5.831, 4.99], [1.521, 9.556, 8.801], [8.817, 6.476, 3.254], [0.606, 8.341, 6.571], [6.054, 10.039, 9.2], [9.203, 2.736, 3.849], [2.087, 0.934, 7.165], [1.042, 1.262, 9.567], [5.406, 9.145, 6.747], [4.392, 4.963, 0.427], [8.786, 6.984, 0.661], [2.59, 7.069, 8.882], [0.208, 7.612, 2.313], [5.272, 7.535, 1.744], [6.116, 6.693, 6.112], [4.12, 2.473, 4.235], [10.297, 0.171, 7.494], [7.668, 10.025, 1.045], [1.189, 2.854, 0.98], [0.047, 7.313, 9.232], [8.837, 8.891, 8.411], [8.13, 2.83, 1.283], [0.895, 3.73, 3.375], [5.517, 4.149, 5.577], [0.797, 1.335, 4.318], [10.073, 5.656, 7.431], [2.878, 3.185, 9.649], [6.619, 3.384, 3.38], [0.265, 3.838, 9.436]], "Si": [[1.452, 8.093, 9.484], [4.986, 7.851, 5.906], [9.711, 6.621, 1.924], [4.221, 3.457, 10.593], [7.816, 10.16, 2.674], [5.195, 8.723, 2.92], [7.909, 2.54, 2.852], [0.045, 2.759, 4.378], [5.182, 3.697, 4.014], [0.402, 5.011, 6.34], [9.098, 6.305, 4.831], [1.639, 8.334, 1.946], [6.011, 10.408, 7.595], [8.799, 10.527, 8.134], [6.676, 5.186, 6.115], [5.805, 4.931, 8.815], [3.083, 6.215, 7.614], [1.08, 0.302, 8.236], [1.298, 2.786, 10.03], [0.962, 4.248, 1.867]], "Ti": [[3.861, 6.006, 1.943], [9.957, 7.689, 7.396]]}}, "structure_relaxed_by_dft": {"cubic_cell_side_angstrom": 10.711, "positions_angstrom": {"La": [[3.63, 2.392, 6.742], [6.895, 1.284, 0.082], [9.306, 5.2, 9.75], [0.189, 9.794, 4.711], [6.823, 8.149, 10.565], [2.997, 1.051, 2.534]], "O": [[7.381, 1.037, 2.79], [1.932, 5.235, 6.912], [6.66, 5.99, 9.62], [6.851, 4.59, 7.577], [1.606, 9.745, 2.706], [4.334, 5.296, 8.094], [5.144, 1.012, 7.362], [7.569, 0.015, 7.109], [4.419, 2.303, 0.928], [4.539, 4.962, 3.231], [4.656, 8.214, 4.377], [5.506, 3.461, 9.505], [9.235, 9.954, 3.347], [1.78, 8.332, 0.344], [2.263, 5.126, 1.613], [10.369, 5.112, 1.455], [8.921, 7.622, 5.754], [8.03, 5.141, 5.297], [3.587, 7.253, 6.486], [6.735, 9.181, 3.357], [4.457, 10.089, 2.406], [0.244, 3.443, 5.881], [2.842, 7.421, 2.545], [8.571, 0.816, 9.421], [10.648, 5.817, 4.987], [1.464, 9.55, 8.852], [8.813, 6.471, 3.251], [0.556, 8.352, 6.656], [6.082, 10.017, 9.218], [9.233, 2.723, 3.817], [2.086, 0.827, 7.121], [1.093, 1.283, 9.533], [5.437, 9.141, 6.766], [4.424, 5.055, 0.385], [8.794, 6.925, 0.655], [2.575, 7.082, 8.89], [0.202, 7.602, 2.31], [5.3, 7.569, 1.782], [6.091, 6.694, 6.082], [4.123, 2.454, 4.203], [10.283, 0.202, 7.514], [7.663, 9.929, 1.065], [1.177, 2.833, 0.973], [0.024, 7.278, 9.259], [8.833, 8.918, 8.431], [8.16, 2.945, 1.248], [0.929, 3.711, 3.376], [5.471, 4.168, 5.518], [0.818, 1.328, 4.338], [10.022, 5.629, 7.426], [2.886, 3.225, 9.674], [6.639, 3.372, 3.373], [0.291, 3.833, 9.422]], "Si": [[1.415, 8.071, 9.503], [4.976, 7.865, 5.907], [9.717, 6.592, 1.925], [4.231, 3.517, 10.606], [7.817, 10.165, 2.676], [5.211, 8.761, 2.944], [7.945, 2.585, 2.801], [0.067, 2.75, 4.373], [5.18, 3.67, 3.972], [0.377, 5.015, 6.348], [9.078, 6.309, 4.837], [1.639, 8.306, 1.956], [6.032, 10.396, 7.624], [8.799, 10.553, 8.178], [6.63, 5.178, 6.078], [5.796, 4.932, 8.786], [3.061, 6.238, 7.61], [1.069, 0.282, 8.233], [1.32, 2.797, 10.031], [0.997, 4.23, 1.862]], "Ti": [[3.892, 6.014, 1.922], [9.915, 7.691, 7.432]]}}, "run_times": ["a learned potential's quench at 7 K/ps in LAMMPS, 4 melts to a run, 4 runs (397 to 402 atoms): 3,280 to 4,362 s each on 4 vCPUs (AMD EPYC).", "a learned potential's quench of 6 small cells in LAMMPS (81 atoms): 201 s on 4 vCPUs (AMD EPYC).", "r²SCAN relaxation, 6 runs (81 atoms): 50 to 70 s each on 16 vCPUs (AMD EPYC, Intel Xeon).", "r²SCAN single point, 6 runs (81 atoms): 11 to 20 s each on 16 vCPUs (AMD EPYC, Intel Xeon).", "HSE06 single point, 6 runs (81 atoms): 19 to 30 s each on 16 vCPUs (AMD EPYC)."]}